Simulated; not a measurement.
{"material": "Cmcm ZrSi₂(010) on P6₃mc GaN(10-10)", "family": "metals on semiconductors and insulators", "design": {"substrate": "GaN", "film": "ZrSi2", "fit": 1}, "method": "One abrupt interface between two stoichiometric slabs in vacuum, at 0 K, with the film strained to the substrate. Indices are on the axes of each space group's standard setting. Each crystal was relaxed beforehand in r²SCAN+rVV10 in VASP. The learned potential PET-MAD ranked its faces and endings, and with D3 chose the arrangement, and but for magnetic metals and some other magnets set the film's thinning and inner displacements and each slab's far face, which DFT holds as they are. r²SCAN+rVV10 in our DFT code (PAW, 480 eV, dipole correction) relaxed up to 6 Å on each side of the interface, and the same atoms of each slab alone, for up to three pairs of endings. The values are those of the pair with the highest work of separation less the cost of its two cuts, which is the potential's less what the bare slabs gain in DFT. Band edges are those of the unstrained bulk crystals in HSE06, plus any spin–orbit shift from r²SCAN in VASP, lined up by the atoms' potentials in each slab's middle, and followed to the interface along any field there.", "check_against_measurements": {"summary": "The barriers were compared with published measurements on 249 pairs, whatever face was measured and with a pair's two barriers related by its measured gap, and were 0.45 eV off for electrons and 0.53 for holes (root mean square), with the largest misses on wide gaps. Their differences between two substrates under one metal beat predicting none, though for electrons only narrowly without the gaps of over 5 eV, but those between two metals on one substrate didn't: they were 0.44 eV off against 0.38, though 70% of those measured at 0.2 eV or more had the right sign. The works were compared with those of 62 pairs, mostly from liquid drops on ceramics or glass and then raised by 28% (the median by which the solid metals' calculated surface energies exceed their liquids' measured surface tensions), and were 0.76 J/m² too high on average, most of all on nitrides, SiC and diamond, and their differences were worse than predicting none (1.04 against 0.54 J/m²). The dipole is unchecked. Where two metals' barriers were calculated to differ by 0.65 eV or more, the measured difference was typically a third of that, so a ranking of metals is the calculation's, and may not hold in real contacts. The 25 electron barriers that were calculated at 0.6 eV or less, with 1.5 eV or more for holes, were 0.5 eV too low on average. About a fifth of the library was added after this comparison: most of its magnets, ordered alloys and semimetals, every crystal of over 24 atoms, and those with Pr, Nd or a noble gas. Eleven electron barriers with those metals, seven of them Cr's, were then 0.77 eV off, or 0.43 without Cr on BN, which was 2.2 eV too low. Three more were stopped unfinished.", "properties": {"electron barrier": {"bar": "missed, with an error in a change of substrate of 0.63 eV, against a bar of 0.40 and 1.31 for predicting no change", "least_change_taken_as_resolved": "0.65 eV"}, "hole barrier": {"bar": "missed, with an error in a change of substrate of 0.80 eV, against a bar of 0.40 and 1.71 for predicting no change", "least_change_taken_as_resolved": "0.8 eV"}}, "failed": {"a barrier's change between two metals on one substrate": "an error of 0.44 eV, against a bar of 0.40 and 0.38 for predicting no change", "work of separation": "an error in a change of 1.04 J/m², against a bar of 0.45 and 0.54 for predicting no change"}}, "known_limit": "Against measurements of liquid metals on crystals with a gap, this method's works of separation did worse than predicting no change. They are those of ideal, clean faces, and can be many times the measured ones, above all on diamond, SiC and nitrides.", "warnings": ["Nothing tests how far the two crystals would react in time, or whether this interface could be grown. Other faces, endings or oxygen contents can give very different values."], "substrate": {"formula": "GaN", "space_group": "P6_3mc", "lattice_lengths_A": [3.182, 3.182, 5.183], "face": "(10-10)", "cells_in_the_ending": 1, "outer_planes_before_relaxing": "GaN, GaN at 0.9 Å, GaN at 2.8 Å", "on_the_relaxed_bare_face": "each element's outermost atom lies at a depth of 0.0 Å for N and 0.2 Å for Ga", "hse06_gap_eV": 3.2, "r2scan_rvv10_gap_without_spin_orbit_coupling_eV": 2.32, "spin_orbit_coupling_included": true, "bare_ionisation_energy_eV": 6.54, "bare_electron_affinity_eV": 3.34}, "film": {"formula": "ZrSi2", "space_group": "Cmcm", "lattice_lengths_A": [3.682, 14.811, 3.664], "face": "(010)", "cells_in_the_ending": 1, "outer_planes_before_relaxing": "Si₂, Zr at 2.1 Å, Si at 2.9 Å", "on_the_relaxed_bare_face": "each element's outermost atom lies at a depth of 0.0 Å for Si and 2.0 Å for Zr", "note": "The lattice lengths are the unstrained crystal's, and the bare levels the strained film's.", "bare_work_function_eV": 5.19}, "fit": "6 cells of ZrSi₂(010) on 5 of GaN(10-10), with [101] along [0001], in 82.5 Å² and 212 atoms; the film is strained by +2.1% and −0.2% in the plane and −0.5% along its normal", "values": {"electron_barrier_eV": 0.48, "hole_barrier_eV": 2.72, "work_of_separation_J_per_m2": 2.64, "shortest_distance_across_A": 1.82, "interface_dipole_eV": 1.37}, "standard_errors": {}, "definitions": {"electron_barrier_eV": "The substrate's conduction edge less the Fermi level.", "hole_barrier_eV": "The Fermi level less the substrate's valence edge.", "work_of_separation_J_per_m2": "The energy to part the interface into two relaxed slabs, with the film still strained.", "shortest_distance_across_A": "The shortest distance between an atom of the substrate and one of the film.", "interface_dipole_eV": "How far joining raises the film's levels against the substrate's, from where a common vacuum level puts them."}, "search": ["the learned potential PET-MAD, with D3's dispersion, relaxed 30 placings of 3 pairs of endings, and has a work of separation of 2.72 J/m² for this one", "GaN ends, before relaxing and in one cell of its face, in GaN, GaN at 0.9 Å, GaN at 2.8 Å", "ZrSi₂ ends, before relaxing and in one cell of its face, in Si₂, Zr at 2.1 Å, Si at 2.9 Å"], "other_endings": ["in the same DFT with ZrSi₂ ending in Zr, Si at 0.8 Å, Si at 2.3 Å, which ranks 0.38 J/m² behind: electron barrier 1.17 eV, hole barrier 2.03 eV, dipole −0.37 eV and work of separation 2.24 J/m², with a bare work function of 4.14 eV for ZrSi₂ and Zr–N nearest across (its joined cell's furthest atom, of Zr, moved 0.25 Å; less sure, for a rearranged bare slab)", "in the same DFT with ZrSi₂ ending in Si, Zr at 0.8 Å, Si₂ at 2.9 Å, which ranks 0.52 J/m² behind: electron barrier 1.31 eV, hole barrier 1.89 eV, dipole −0.47 eV and work of separation 2.13 J/m², with a bare work function of 4.18 eV for ZrSi₂ and Si–N nearest across (its joined cell's furthest atom, of Si, moved 0.51 Å)"], "bonding": "shortest distance across 1.82 Å (Si–N, the film's atom first); contacts within 1.17 times their covalent radii and 0.7 Å of both atoms' shortest: Si–N 6.1 per nm² at 1.82–1.85 Å, Si–Ga 6.1 per nm² at 2.34–2.45 Å", "structure": {"cell_A": [[0.0, 5.183, 0.0], [-15.912, 0.0, 0.0], [0.0, 0.0, 46.08]], "symbols": "Ga N Ga N Ga N Ga N Ga N Ga N Ga N Ga N Ga N Ga N Ga N Ga N Ga N Ga N Ga N Ga N Ga N Ga N Ga N Ga N Ga N Ga N Ga N Ga N Ga N Ga N Ga N Ga N Ga N Ga N Ga N Ga N Ga N Ga N Ga N Ga N Ga N Ga N Ga N Ga N Ga N Ga N Ga N Ga N Ga N Ga N Ga N Ga N Ga N Ga N Ga N Ga N Ga N Ga N Ga N Ga N Ga N Ga N Ga N Ga N Ga N Ga N Ga N Ga N Ga N Ga N Ga N Ga N Ga N Ga N Zr Si Si Zr Si Si Zr Si Si Zr Si Si Zr Si Si Zr Si Si Zr Si Si Zr Si Si Zr Si Si Zr Si Si Zr Si Si Zr Si Si Zr Si Si Zr Si Si Zr Si Si Zr Si Si Zr Si Si Zr Si Si Zr Si Si Zr Si Si Zr Si Si Zr Si Si Zr Si Si Zr Si Si", "substrate_atoms": 140, "positions_from_the_learned_potential_A": [[-9.55, 5.01, 7.33], [-9.55, 3.22, 7.06], [-11.14, 2.61, 7.87], [-11.14, 0.66, 7.94], [-11.14, 5.16, 9.84], [-11.14, 3.22, 9.79], [-12.73, 2.61, 10.69], [-12.73, 0.65, 10.7], [-9.55, 5.18, 12.54], [-9.55, 3.23, 12.54], [-11.14, 2.59, 13.46], [-11.14, 0.64, 13.46], [-11.14, 5.18, 15.3], [-11.14, 3.23, 15.3], [-12.73, 2.59, 16.22], [-12.73, 0.64, 16.22], [-9.55, 5.18, 18.06], [-9.55, 3.23, 18.06], [-11.14, 2.59, 18.97], [-11.14, 0.64, 18.97], [-11.14, 0.0, 20.79], [-11.13, 3.24, 20.79], [-12.72, 2.6, 21.66], [-12.72, 0.65, 21.74], [-9.57, 0.0, 23.55], [-9.57, 3.25, 23.49], [-11.15, 2.65, 24.41], [-11.14, 0.66, 24.54], [-6.37, 5.01, 7.33], [-6.36, 3.22, 7.06], [-7.95, 2.61, 7.87], [-7.96, 0.66, 7.94], [-7.96, 5.16, 9.84], [-7.96, 3.22, 9.79], [-9.55, 2.61, 10.69], [-9.55, 0.65, 10.7], [-6.36, 5.18, 12.54], [-6.36, 3.23, 12.54], [-7.96, 2.59, 13.46], [-7.96, 0.64, 13.46], [-7.96, 5.18, 15.3], [-7.96, 3.23, 15.3], [-9.55, 2.59, 16.22], [-9.55, 0.64, 16.22], [-6.36, 5.18, 18.06], [-6.36, 3.23, 18.06], [-7.96, 2.59, 18.97], [-7.96, 0.64, 18.97], [-7.96, 0.0, 20.8], [-7.96, 3.24, 20.8], [-9.55, 2.6, 21.67], [-9.55, 0.65, 21.73], [-6.44, 5.17, 23.58], [-6.4, 3.22, 23.52], [-8.0, 2.64, 24.44], [-8.03, 0.65, 24.59], [-3.18, 5.01, 7.33], [-3.18, 3.22, 7.06], [-4.77, 2.61, 7.87], [-4.77, 0.66, 7.94], [-4.77, 5.16, 9.84], [-4.77, 3.22, 9.79], [-6.36, 2.61, 10.69], [-6.37, 0.65, 10.7], [-3.18, 5.18, 12.54], [-3.18, 3.23, 12.54], [-4.77, 2.59, 13.46], [-4.77, 0.64, 13.46], [-4.77, 5.18, 15.3], [-4.77, 3.23, 15.3], [-6.36, 2.59, 16.22], [-6.36, 0.64, 16.22], [-3.18, 5.18, 18.06], [-3.18, 3.23, 18.06], [-4.77, 2.59, 18.97], [-4.77, 0.64, 18.97], [-4.77, 0.0, 20.83], [-4.76, 3.23, 20.83], [-6.37, 2.59, 21.69], [-6.38, 0.64, 21.76], [-3.16, 5.16, 23.67], [-3.19, 3.2, 23.63], [-4.84, 2.61, 24.52], [-4.86, 0.6, 24.55], [-0.0, 5.01, 7.33], [-15.91, 3.22, 7.06], [-1.59, 2.61, 7.87], [-1.59, 0.66, 7.94], [-1.59, 5.16, 9.84], [-1.59, 3.22, 9.79], [-3.18, 2.61, 10.69], [-3.18, 0.65, 10.7], [-0.0, 5.18, 12.54], [-0.0, 3.23, 12.54], [-1.59, 2.59, 13.46], [-1.59, 0.64, 13.46], [-1.59, 5.18, 15.3], [-1.59, 3.23, 15.3], [-3.18, 2.59, 16.22], [-3.18, 0.64, 16.22], [-0.0, 5.18, 18.06], [-0.0, 3.23, 18.06], [-1.59, 2.59, 18.97], [-1.59, 0.64, 18.97], [-1.6, 0.0, 20.81], [-1.61, 3.23, 20.82], [-3.18, 2.59, 21.75], [-3.18, 0.63, 21.82], [-15.84, 5.18, 23.51], [-15.88, 3.24, 23.51], [-1.53, 2.64, 24.5], [-1.47, 0.63, 24.55], [-12.73, 5.01, 7.33], [-12.73, 3.22, 7.06], [-14.32, 2.61, 7.87], [-14.32, 0.66, 7.94], [-14.32, 5.16, 9.84], [-14.32, 3.22, 9.79], [-15.91, 2.61, 10.69], [-0.0, 0.65, 10.7], [-12.73, 5.18, 12.54], [-12.73, 3.23, 12.54], [-14.32, 2.59, 13.46], [-14.32, 0.64, 13.46], [-14.32, 5.18, 15.3], [-14.32, 3.23, 15.3], [-15.91, 2.59, 16.22], [-15.91, 0.64, 16.22], [-12.73, 5.18, 18.06], [-12.73, 3.23, 18.06], [-14.32, 2.59, 18.97], [-14.32, 0.64, 18.97], [-14.31, 0.0, 20.79], [-14.32, 3.24, 20.79], [-15.91, 2.6, 21.68], [-15.9, 0.65, 21.72], [-12.7, 0.01, 23.57], [-12.71, 3.26, 23.46], [-14.27, 2.66, 24.41], [-14.27, 0.67, 24.53], [-4.56, 4.56, 39.02], [-1.91, 4.56, 38.69], [-3.23, 0.67, 37.0], [-3.23, 3.26, 36.11], [-1.9, 4.56, 34.01], [-4.55, 4.56, 34.01], [-3.23, 0.67, 31.88], [-3.22, 3.26, 31.09], [-1.9, 1.95, 29.6], [-1.87, 4.53, 28.96], [-0.92, 0.39, 26.27], [-3.02, 0.93, 27.14], [-9.86, 4.56, 39.02], [-7.21, 4.56, 38.69], [-8.53, 0.67, 37.0], [-8.53, 3.26, 36.11], [-7.2, 4.56, 34.01], [-9.85, 4.56, 34.01], [-8.53, 0.67, 31.88], [-8.53, 3.26, 31.09], [-7.23, 1.98, 29.55], [-7.15, 4.59, 28.7], [-4.99, 0.15, 26.28], [-8.48, 0.39, 26.34], [-7.21, 1.97, 39.02], [-4.56, 1.97, 38.69], [-5.88, 3.26, 37.0], [-5.88, 0.67, 36.11], [-4.55, 1.97, 34.01], [-7.2, 1.97, 34.01], [-5.88, 3.26, 31.88], [-5.88, 0.67, 31.09], [-4.55, 4.57, 29.59], [-4.59, 1.99, 28.94], [-3.3, 3.34, 26.97], [-5.8, 3.1, 26.76], [-15.16, 4.56, 39.02], [-12.51, 4.56, 38.69], [-13.83, 0.67, 37.0], [-13.84, 3.26, 36.11], [-12.51, 4.56, 34.01], [-15.16, 4.56, 34.01], [-13.83, 0.67, 31.88], [-13.83, 3.26, 31.09], [-12.51, 1.99, 29.52], [-12.53, 4.6, 28.64], [-10.88, 0.35, 26.31], [-14.41, 0.39, 26.31], [-12.51, 1.97, 39.02], [-9.86, 1.97, 38.69], [-11.18, 3.26, 37.0], [-11.18, 0.67, 36.11], [-9.86, 1.97, 34.01], [-12.5, 1.97, 34.01], [-11.18, 3.26, 31.88], [-11.18, 0.67, 31.09], [-9.85, 4.55, 29.52], [-9.84, 1.93, 28.66], [-8.35, 3.21, 26.73], [-11.31, 3.18, 26.71], [-1.9, 1.97, 39.02], [-15.17, 1.97, 38.69], [-0.57, 3.26, 37.0], [-0.58, 0.67, 36.11], [-15.16, 1.97, 34.01], [-1.9, 1.97, 34.01], [-0.57, 3.26, 31.88], [-0.57, 0.67, 31.09], [-15.13, 4.56, 29.55], [-15.19, 1.96, 28.73], [-13.9, 3.2, 26.7], [-0.8, 3.25, 26.77]], "relaxed_positions_A": [[-9.55, 5.01, 7.33], [-9.55, 3.22, 7.06], [-11.14, 2.61, 7.87], [-11.14, 0.66, 7.94], [-11.14, 5.16, 9.84], [-11.14, 3.22, 9.79], [-12.73, 2.61, 10.69], [-12.73, 0.65, 10.7], [-9.55, 5.18, 12.54], [-9.55, 3.23, 12.54], [-11.14, 2.59, 13.46], [-11.14, 0.64, 13.46], [-11.14, 5.18, 15.3], [-11.14, 3.23, 15.3], [-12.73, 2.59, 16.22], [-12.73, 0.64, 16.22], [-9.55, 5.18, 18.06], [-9.55, 3.23, 18.06], [-11.14, 2.59, 18.97], [-11.14, 0.64, 18.97], [-11.14, 0.0, 20.8], [-11.13, 3.24, 20.78], [-12.72, 2.6, 21.66], [-12.72, 0.65, 21.74], [-9.57, -0.0, 23.55], [-9.57, 3.25, 23.47], [-11.15, 2.66, 24.42], [-11.13, 0.66, 24.54], [-6.37, 5.01, 7.33], [-6.36, 3.22, 7.06], [-7.95, 2.61, 7.87], [-7.96, 0.66, 7.94], [-7.96, 5.16, 9.84], [-7.96, 3.22, 9.79], [-9.55, 2.61, 10.69], [-9.55, 0.65, 10.7], [-6.36, 5.18, 12.54], [-6.36, 3.23, 12.54], [-7.96, 2.59, 13.46], [-7.96, 0.64, 13.46], [-7.96, 5.18, 15.3], [-7.96, 3.23, 15.3], [-9.55, 2.59, 16.22], [-9.55, 0.64, 16.22], [-6.36, 5.18, 18.06], [-6.36, 3.23, 18.06], [-7.96, 2.59, 18.97], [-7.96, 0.64, 18.97], [-7.96, -0.0, 20.8], [-7.95, 3.24, 20.79], [-9.55, 2.59, 21.68], [-9.55, 0.65, 21.73], [-6.44, 5.18, 23.59], [-6.41, 3.24, 23.51], [-8.0, 2.65, 24.46], [-8.04, 0.65, 24.58], [-3.18, 5.01, 7.33], [-3.18, 3.22, 7.06], [-4.77, 2.61, 7.87], [-4.77, 0.66, 7.94], [-4.77, 5.16, 9.84], [-4.77, 3.22, 9.79], [-6.36, 2.61, 10.69], [-6.37, 0.65, 10.7], [-3.18, 5.18, 12.54], [-3.18, 3.23, 12.54], [-4.77, 2.59, 13.46], [-4.77, 0.64, 13.46], [-4.77, 5.18, 15.3], [-4.77, 3.23, 15.3], [-6.36, 2.59, 16.22], [-6.36, 0.64, 16.22], [-3.18, 5.18, 18.06], [-3.18, 3.23, 18.06], [-4.77, 2.59, 18.97], [-4.77, 0.64, 18.97], [-4.77, 0.01, 20.84], [-4.76, 3.23, 20.82], [-6.37, 2.6, 21.7], [-6.38, 0.64, 21.75], [-3.16, 5.19, 23.71], [-3.18, 3.23, 23.62], [-4.84, 2.63, 24.54], [-4.88, 0.62, 24.56], [-0.0, 5.01, 7.33], [-15.91, 3.22, 7.06], [-1.59, 2.61, 7.87], [-1.59, 0.66, 7.94], [-1.59, 5.16, 9.84], [-1.59, 3.22, 9.79], [-3.18, 2.61, 10.69], [-3.18, 0.65, 10.7], [0.0, 5.18, 12.54], [0.0, 3.23, 12.54], [-1.59, 2.59, 13.46], [-1.59, 0.64, 13.46], [-1.59, 5.18, 15.3], [-1.59, 3.23, 15.3], [-3.18, 2.59, 16.22], [-3.18, 0.64, 16.22], [0.0, 5.18, 18.06], [0.0, 3.23, 18.06], [-1.59, 2.59, 18.97], [-1.59, 0.64, 18.97], [-1.6, 0.01, 20.83], [-1.6, 3.23, 20.81], [-3.18, 2.6, 21.77], [-3.18, 0.64, 21.83], [-15.84, 5.19, 23.54], [-15.87, 3.25, 23.49], [-1.52, 2.67, 24.54], [-1.45, 0.66, 24.56], [-12.73, 5.01, 7.33], [-12.73, 3.22, 7.06], [-14.32, 2.61, 7.87], [-14.32, 0.66, 7.94], [-14.32, 5.16, 9.84], [-14.32, 3.22, 9.79], [-15.91, 2.61, 10.69], [-0.0, 0.65, 10.7], [-12.73, 5.18, 12.54], [-12.73, 3.23, 12.54], [-14.32, 2.59, 13.46], [-14.32, 0.64, 13.46], [-14.32, 5.18, 15.3], [-14.32, 3.23, 15.3], [-15.91, 2.59, 16.22], [-15.91, 0.64, 16.22], [-12.73, 5.18, 18.06], [-12.73, 3.23, 18.06], [-14.32, 2.59, 18.97], [-14.32, 0.64, 18.97], [-14.31, 0.0, 20.8], [-14.32, 3.24, 20.78], [-15.9, 2.6, 21.69], [-15.89, 0.65, 21.72], [-12.7, 0.01, 23.58], [-12.7, 3.27, 23.45], [-14.26, 2.67, 24.42], [-14.26, 0.67, 24.54], [-4.57, 4.53, 39.05], [-1.92, 4.53, 38.72], [-3.24, 0.65, 37.04], [-3.24, 3.24, 36.15], [-1.91, 4.53, 34.04], [-4.56, 4.53, 34.04], [-3.24, 0.65, 31.91], [-3.24, 3.24, 31.12], [-1.92, 1.91, 29.62], [-1.9, 4.48, 28.97], [-0.93, 0.43, 26.33], [-3.08, 0.82, 27.15], [-9.87, 4.53, 39.05], [-7.22, 4.53, 38.72], [-8.54, 0.65, 37.04], [-8.54, 3.24, 36.15], [-7.22, 4.53, 34.04], [-9.87, 4.53, 34.04], [-8.54, 0.65, 31.91], [-8.54, 3.24, 31.12], [-7.24, 1.95, 29.57], [-7.18, 4.55, 28.73], [-5.11, 0.22, 26.32], [-8.44, 0.4, 26.37], [-7.22, 1.94, 39.05], [-4.57, 1.94, 38.72], [-5.89, 3.24, 37.04], [-5.89, 0.65, 36.15], [-4.56, 1.94, 34.04], [-7.21, 1.94, 34.04], [-5.89, 3.24, 31.91], [-5.89, 0.65, 31.12], [-4.56, 4.54, 29.61], [-4.58, 1.97, 28.97], [-3.29, 3.27, 26.97], [-5.77, 3.09, 26.76], [-15.18, 4.53, 39.05], [-12.53, 4.53, 38.72], [-13.85, 0.65, 37.04], [-13.85, 3.24, 36.15], [-12.52, 4.53, 34.04], [-15.17, 4.53, 34.04], [-13.85, 0.65, 31.91], [-13.84, 3.24, 31.12], [-12.52, 1.97, 29.55], [-12.54, 4.58, 28.63], [-10.89, 0.36, 26.34], [-14.37, 0.38, 26.34], [-12.52, 1.94, 39.05], [-9.87, 1.94, 38.72], [-11.19, 3.24, 37.04], [-11.2, 0.65, 36.15], [-9.87, 1.94, 34.04], [-12.52, 1.94, 34.04], [-11.19, 3.24, 31.91], [-11.19, 0.65, 31.12], [-9.86, 4.53, 29.54], [-9.85, 1.92, 28.66], [-8.38, 3.18, 26.73], [-11.28, 3.15, 26.7], [-1.92, 1.94, 39.05], [-15.18, 1.94, 38.72], [-0.59, 3.24, 37.04], [-0.59, 0.65, 36.15], [-15.17, 1.94, 34.04], [-1.91, 1.94, 34.04], [-0.59, 3.24, 31.91], [-0.58, 0.65, 31.12], [-15.15, 4.54, 29.56], [-15.21, 1.94, 28.7], [-13.91, 3.19, 26.69], [-0.78, 3.27, 26.76]], "largest_force_eV_per_A": 0.079}, "run_times": ["structure search with the learned potential PET-MAD and D3 (212 atoms): 512 s on 16 vCPUs (AMD EPYC).", "r²SCAN+rVV10 potentials and edges of a bulk crystal in our DFT code (4 atoms): 6 s on 16 vCPUs (Intel Xeon).", "HSE06 band edges of a bulk crystal in our DFT code (4 atoms): 9 s on 16 vCPUs (Intel Xeon).", "r²SCAN+rVV10 relaxation of a slab in our DFT code, 7 runs (72 to 212 atoms): 102 to 2,343 s each on 16 vCPUs (Intel Xeon).", "r²SCAN+rVV10 single point of a slab in our DFT code, 7 runs (72 to 212 atoms): 26 to 631 s each on 16 vCPUs (Intel Xeon)."]}